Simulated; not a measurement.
{"series": "N replaced by O (1/4 for each (1×1) cell), on bare (100) faces of the class: metallic nitride", "what_changes": "the material, and with it the slab's cell and thickness", "about": "These values are gathered from the members' own records, and the series may have further members that aren't given here. A pair of members is compared in the methods that have both. The methods disagree on it if two put it in opposite orders, each by more than any stated margin, and it's otherwise too close to tell if one is within that margin. Signs are counted likewise. A percentage is null where the mean size is within the margin. Agreement between methods doesn't show that they're right.", "quantities": [{"quantity": "the mean energy of N(surface) + H₂O(g) + 1/2 H₂(g) → O(surface) + NH₃(g), in eV", "methods_and_checks": [{"for": ["bare HfN(100), at 2.5 per nm²", "bare NbN(100), at 2.6 per nm²", "bare TiN(100), at 2.8 per nm²", "bare VN(100), at 3.0 per nm²", "bare ZrN(100), at 2.4 per nm²"], "about": "r²SCAN+rVV10, on the lowest structures that a search on learned potentials and DFT's relaxations found. A mean or a change counts from the starting surface. RPBE and rev-vdW-DF2 are single points on the r²SCAN+rVV10 structures and lattice, and of those only rev-vdW-DF2 has dispersion. The cell keeps the untreated lattice, so a modified layer can be strained. Energies have no zero-point, thermal or spin–orbit terms, and none is a barrier. These values haven't been checked against measurements."}, {"for": ["bare cubic TaN(100), at 2.6 per nm²"], "about": "r²SCAN+rVV10, on the lowest structures that a search on learned potentials and DFT's relaxations found. A mean or a change counts from the starting surface. RPBE and rev-vdW-DF2 are single points on the r²SCAN+rVV10 structures and lattice, and of those only rev-vdW-DF2 has dispersion. The cell keeps the untreated lattice, so a modified layer can be strained. Energies have no zero-point, thermal or spin–orbit terms, and none is a barrier. These values haven't been checked against measurements. "}], "members": [{"member": "bare HfN(100), at 2.5 per nm²", "note": "The added atoms lie on the surface, and break none of its back bonds. Its own record lists a doubt.", "r²SCAN+rVV10": 0.07, "RPBE": 0.17, "rev-vdW-DF2": 0.07}, {"member": "bare NbN(100), at 2.6 per nm²", "note": "Back bonds broken in the cell, besides those of the atoms that were exchanged: 1. Added atoms that lie beneath a neighbour: 0.", "r²SCAN+rVV10": -0.36, "RPBE": -0.42, "rev-vdW-DF2": -0.12}, {"member": "bare TiN(100), at 2.8 per nm²", "note": "The added atoms lie on the surface, and break none of its back bonds.", "r²SCAN+rVV10": -0.52, "RPBE": -0.47, "rev-vdW-DF2": -0.51}, {"member": "bare VN(100), at 3.0 per nm²", "note": "The added atoms lie on the surface, and break none of its back bonds. Its own record lists a doubt.", "r²SCAN+rVV10": -0.83, "RPBE": -0.5, "rev-vdW-DF2": -0.51}, {"member": "bare ZrN(100), at 2.4 per nm²", "note": "The added atoms lie on the surface, and break none of its back bonds.", "r²SCAN+rVV10": -0.33, "RPBE": -0.27, "rev-vdW-DF2": -0.33}, {"member": "bare cubic TaN(100), at 2.6 per nm²", "note": "Back bonds broken in the cell, besides those of the atoms that were exchanged: 2. Added atoms that lie beneath a neighbour: 0. Its own record lists a doubt.", "r²SCAN+rVV10": -1.39, "RPBE": -1.57, "rev-vdW-DF2": -0.98}], "agreement": {"margin": 0.03, "all methods": {"on_each_member's_sign": {"agree": 6, "disagree": 0}, "on_each_pair's_order": {"agree": 13, "disagree": 1, "too_close_to_tell": 1}}, "RPBE against r²SCAN+rVV10": {"on_each_member's_sign": {"agree": 6, "disagree": 0}, "on_each_pair's_order": {"agree": 13, "disagree": 0, "too_close_to_tell": 2}, "mean_difference": 0.05, "mean_absolute_difference_as_percent_of_the_mean_size": 22.3, "mean_absolute_difference_in_changes_between_members_as_percent_of_their_mean_size": 33.9}, "rev-vdW-DF2 against r²SCAN+rVV10": {"on_each_member's_sign": {"agree": 6, "disagree": 0}, "on_each_pair's_order": {"agree": 13, "disagree": 0, "too_close_to_tell": 2}, "mean_difference": 0.163, "mean_absolute_difference_as_percent_of_the_mean_size": 28.0, "mean_absolute_difference_in_changes_between_members_as_percent_of_their_mean_size": 36.2}}}, {"quantity": "the change of the work function, in eV", "methods_and_checks": [{"for": ["bare HfN(100), at 2.5 per nm²", "bare TiN(100), at 2.8 per nm²", "bare VN(100), at 3.0 per nm²", "bare ZrN(100), at 2.4 per nm²"], "about": "r²SCAN+rVV10, on the lowest structures that a search on learned potentials and DFT's relaxations found. A mean or a change counts from the starting surface. RPBE and rev-vdW-DF2 are single points on the r²SCAN+rVV10 structures and lattice, and of those only rev-vdW-DF2 has dispersion. The cell keeps the untreated lattice, so a modified layer can be strained. Energies have no zero-point, thermal or spin–orbit terms, and none is a barrier. These values haven't been checked against measurements."}, {"for": ["bare NbN(100), at 2.6 per nm²"], "about": "r²SCAN+rVV10, on the lowest structures that a search on learned potentials and DFT's relaxations found. A mean or a change counts from the starting surface. RPBE and rev-vdW-DF2 are single points on the r²SCAN+rVV10 structures and lattice, and of those only rev-vdW-DF2 has dispersion. The cell keeps the untreated lattice, so a modified layer can be strained. Energies have no zero-point, thermal or spin–orbit terms, and none is a barrier. These values haven't been checked against measurements. A rebuilt layer's shift of levels depends on the structure that its search ended in, which all the methods share. In 76 such layers a second search moved it by a mean 22% (0.24 eV) in r²SCAN+rVV10, and by up to 2 eV, with a change of sign. It moved 78 plain overlayers' shifts by a mean 4%, and seven of those by 0.05 to 0.5 eV."}, {"for": ["bare cubic TaN(100), at 2.6 per nm²"], "about": "r²SCAN+rVV10, on the lowest structures that a search on learned potentials and DFT's relaxations found. A mean or a change counts from the starting surface. RPBE and rev-vdW-DF2 are single points on the r²SCAN+rVV10 structures and lattice, and of those only rev-vdW-DF2 has dispersion. The cell keeps the untreated lattice, so a modified layer can be strained. Energies have no zero-point, thermal or spin–orbit terms, and none is a barrier. These values haven't been checked against measurements. A rebuilt layer's shift of levels depends on the structure that its search ended in, which all the methods share. In 76 such layers a second search moved it by a mean 22% (0.24 eV) in r²SCAN+rVV10, and by up to 2 eV, with a change of sign. It moved 78 plain overlayers' shifts by a mean 4%, and seven of those by 0.05 to 0.5 eV."}], "members": [{"member": "bare HfN(100), at 2.5 per nm²", "note": "Its own record lists a doubt.", "r²SCAN+rVV10": 0.45, "RPBE": 0.34, "rev-vdW-DF2": 0.25}, {"member": "bare NbN(100), at 2.6 per nm²", "r²SCAN+rVV10": 0.67, "RPBE": 0.67, "rev-vdW-DF2": 0.63}, {"member": "bare TiN(100), at 2.8 per nm²", "r²SCAN+rVV10": -0.19, "RPBE": -0.19, "rev-vdW-DF2": -0.15}, {"member": "bare VN(100), at 3.0 per nm²", "note": "Its own record lists a doubt.", "r²SCAN+rVV10": -0.25, "RPBE": -0.23, "rev-vdW-DF2": -0.21}, {"member": "bare ZrN(100), at 2.4 per nm²", "r²SCAN+rVV10": 0.17, "RPBE": 0.03, "rev-vdW-DF2": 0.08}, {"member": "bare cubic TaN(100), at 2.6 per nm²", "note": "Its own record lists a doubt.", "r²SCAN+rVV10": 1.47, "RPBE": 1.47, "rev-vdW-DF2": 1.37}], "agreement": {"margin": 0.03, "all methods": {"on_each_member's_sign": {"agree": 5, "disagree": 0, "too_close_to_tell": 1}, "on_each_pair's_order": {"agree": 15, "disagree": 0}}, "RPBE against r²SCAN+rVV10": {"on_each_member's_sign": {"agree": 5, "disagree": 0, "too_close_to_tell": 1}, "on_each_pair's_order": {"agree": 15, "disagree": 0}, "mean_difference": -0.0383, "mean_absolute_difference_as_percent_of_the_mean_size": 8.4, "mean_absolute_difference_in_changes_between_members_as_percent_of_their_mean_size": 9.9}, "rev-vdW-DF2 against r²SCAN+rVV10": {"on_each_member's_sign": {"agree": 6, "disagree": 0}, "on_each_pair's_order": {"agree": 15, "disagree": 0}, "mean_difference": -0.0583, "mean_absolute_difference_as_percent_of_the_mean_size": 15.9, "mean_absolute_difference_in_changes_between_members_as_percent_of_their_mean_size": 14.6}}}]}